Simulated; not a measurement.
{"formula": "TiNb11", "space_group": "Cmmm", "property": "Bader charges", "method": {"name": "r²SCAN, with Bader's analysis of the density", "program": "our DFT code", "known_error": "In our tests on over 100 crystals, our DFT code's and VASP's mean charges of an element differed by 0.01 e in the median, and by about 0.3 e at most, in perchlorates, where our DFT code's match a calculation with all the electrons."}, "notes": ["Sites are numbered by element in the order of the structure's list, and are given only where an element's atoms differ by 0.05 e or more.", "A Bader charge is not an oxidation state: in a salt it's usually smaller, and in an alloy it also counts how the atoms share the space.", "Our own script averages the atoms' charges, and gives any maximum of the density on a bond between two like atoms of a non-metal or metalloid to those atoms.", "Electrons between the atoms, as in an electride, count as an atom's unless the density has a maximum there."], "values": {"mean_charges_e": {"Ti": 0.93, "Nb": -0.08}, "charges_of_unlike_sites_e": {"Nb1": -0.09, "Nb2": -0.13, "Nb3": 0.0, "Nb4": -0.16, "Nb5": -0.06}, "mean_basin_volumes_Å3": {"Ti": 12.1, "Nb": 18.5}}, "structure": {"cell": {"a": 4.662, "b": 13.998, "c": 6.596}, "sites": [["Ti", "2a", 0, 0, 0], ["Nb", "2d", 0, 0, 0.5], ["Nb", "4i", 0, 0.3371, 0], ["Nb", "4j", 0, 0.3339, 0.5], ["Nb", "4l", 0, 0.5, 0.2542], ["Nb", "8n", 0, 0.1684, 0.2496]], "relaxed_in": "r²SCAN", "starting_structure": "a guess, made by putting other elements into another crystal's structure, and relaxing or resizing it with learned potentials"}, "ground_state": {"method": "r²SCAN", "program": "our DFT code", "energy_above_hull_meV_per_atom": 11, "magnetic_order": "none"}, "run_times": {"this_property": ["Our DFT code, r²SCAN single point with Bader charges (12 atoms, 432 k-points): 17 s on 16 vCPUs (AMD EPYC)."]}}